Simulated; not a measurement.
{"material": "Cmcm LaRh(010) on I4/mmm Ca₂ZnN₂(001)", "family": "metals on semiconductors and insulators", "design": {"substrate": "Ca2ZnN2", "film": "LaRh", "fit": 1}, "method": "One abrupt interface between two stoichiometric slabs in vacuum, at 0 K, with the film strained to the substrate. Indices are on the axes of each space group's standard setting. Each crystal was relaxed beforehand in r²SCAN+rVV10 in VASP. The learned potential PET-MAD ranked its faces and endings, and with D3 chose the arrangement, and but for magnetic metals and some other magnets set the film's thinning and inner displacements and each slab's far face, which DFT holds as they are. r²SCAN+rVV10 in our DFT code (PAW, 480 eV, dipole correction) relaxed up to 6 Å on each side of the interface, and the same atoms of each slab alone, for up to three pairs of endings. The values are those of the pair with the highest work of separation less the cost of its two cuts, which is the potential's less what the bare slabs gain in DFT. Band edges are those of the unstrained bulk crystals in HSE06, plus any spin–orbit shift from r²SCAN in VASP, lined up by the atoms' potentials in each slab's middle, and followed to the interface along any field there.", "check_against_measurements": {"summary": "The barriers were compared with published measurements on 249 pairs, whatever face was measured and with a pair's two barriers related by its measured gap, and were 0.45 eV off for electrons and 0.53 for holes (root mean square), with the largest misses on wide gaps. Their differences between two substrates under one metal beat predicting none, though for electrons only narrowly without the gaps of over 5 eV, but those between two metals on one substrate didn't: they were 0.44 eV off against 0.38, though 70% of those measured at 0.2 eV or more had the right sign. The works were compared with those of 62 pairs, mostly from liquid drops on ceramics or glass and then raised by 28% (the median by which the solid metals' calculated surface energies exceed their liquids' measured surface tensions), and were 0.76 J/m² too high on average, most of all on nitrides, SiC and diamond, and their differences were worse than predicting none (1.04 against 0.54 J/m²). The dipole is unchecked. Where two metals' barriers were calculated to differ by 0.65 eV or more, the measured difference was typically a third of that, so a ranking of metals is the calculation's, and may not hold in real contacts. The 25 electron barriers that were calculated at 0.6 eV or less, with 1.5 eV or more for holes, were 0.5 eV too low on average. About a fifth of the library was added after this comparison: most of its magnets, ordered alloys and semimetals, every crystal of over 24 atoms, and those with Pr, Nd or a noble gas. Eleven electron barriers with those metals, seven of them Cr's, were then 0.77 eV off, or 0.43 without Cr on BN, which was 2.2 eV too low. Three more were stopped unfinished.", "properties": {"electron barrier": {"bar": "missed, with an error in a change of substrate of 0.63 eV, against a bar of 0.40 and 1.31 for predicting no change", "least_change_taken_as_resolved": "0.65 eV"}, "hole barrier": {"bar": "missed, with an error in a change of substrate of 0.80 eV, against a bar of 0.40 and 1.71 for predicting no change", "least_change_taken_as_resolved": "0.8 eV"}}, "failed": {"a barrier's change between two metals on one substrate": "an error of 0.44 eV, against a bar of 0.40 and 0.38 for predicting no change", "work of separation": "an error in a change of 1.04 J/m², against a bar of 0.45 and 0.54 for predicting no change"}}, "known_limit": "Against measurements of liquid metals on crystals with a gap, this method's works of separation did worse than predicting no change. They are those of ideal, clean faces, and can be many times the measured ones, above all on diamond, SiC and nitrides. Our DFT code often warns that a k-mesh, which is shifted off Γ, lacks the crystal's symmetry. For 107 bulk crystals with that warning, the HSE06 gaps were within 0.1 eV of VASP's. Its effect on the slabs is untested.", "warnings": ["Nothing tests how far the two crystals would react in time, or whether this interface could be grown. Other faces, endings or oxygen contents can give very different values."], "caution": "Some of these results are doubtful; see the notes after them.", "substrate": {"formula": "Ca2ZnN2", "space_group": "I4/mmm", "lattice_lengths_A": [3.563, 3.563, 12.53], "face": "(001)", "cells_in_the_ending": 1, "outer_planes_before_relaxing": "CaN, Zn at 2.0 Å", "on_the_relaxed_bare_face": "each element's outermost atom lies at a depth of 0.0 Å for Ca, 0.2 Å for N and 2.0 Å for Zn", "hse06_gap_eV": 1.6, "r2scan_rvv10_gap_without_spin_orbit_coupling_eV": 0.94, "spin_orbit_coupling_included": true, "bare_ionisation_energy_eV": 2.53, "bare_electron_affinity_eV": 0.93}, "film": {"formula": "LaRh", "space_group": "Cmcm", "lattice_lengths_A": [3.966, 11.513, 4.098], "face": "(010)", "cells_in_the_ending": 1, "outer_planes_before_relaxing": "La, Rh at 0.6 Å, Rh at 2.6 Å", "on_the_relaxed_bare_face": "each element's outermost atom lies at a depth of 0.0 Å for La and 0.6 Å for Rh", "note": "The lattice lengths are the unstrained crystal's, and the bare levels the strained film's.", "bare_work_function_eV": 2.82}, "fit": "4 cells of LaRh(010) on 5 of Ca₂ZnN₂(001), with [001] along [2-10], in 63.5 Å² and 132 atoms; the film is strained by +0.4% and −2.8% in the plane and +2.1% along its normal", "values": {"electron_barrier_eV": 0.28, "hole_barrier_eV": 1.32, "work_of_separation_J_per_m2": 0.93, "shortest_distance_across_A": 2.08, "interface_dipole_eV": 1.61}, "standard_errors": {}, "definitions": {"electron_barrier_eV": "The substrate's conduction edge less the Fermi level.", "hole_barrier_eV": "The Fermi level less the substrate's valence edge.", "work_of_separation_J_per_m2": "The energy to part the interface into two relaxed slabs, with the film still strained.", "shortest_distance_across_A": "The shortest distance between an atom of the substrate and one of the film.", "interface_dipole_eV": "How far joining raises the film's levels against the substrate's, from where a common vacuum level puts them."}, "search": ["the learned potential PET-MAD, with D3's dispersion, relaxed 32 placings, and has a work of separation of 1.25 J/m² for this one", "Ca₂ZnN₂ ends, before relaxing and in one cell of its face, in CaN, Zn at 2.0 Å", "LaRh ends, before relaxing and in one cell of its face, in La, Rh at 0.6 Å, Rh at 2.6 Å"], "other_endings": [], "bonding": "shortest distance across 2.08 Å (Rh–N, the film's atom first); contacts within 1.17 times their covalent radii and 0.7 Å of both atoms' shortest: Rh–N 1.6 per nm² at 2.08 Å, La–N 6.3 per nm² at 2.64–2.65 Å, La–Ca 6.3 per nm² at 3.11–3.12 Å, Rh–Ca 1.6 per nm² at 3.13 Å", "structure": {"cell_A": [[3.563, 7.127, 0.0], [-7.127, 3.563, 0.0], [0.0, 0.0, 48.0]], "symbols": "Ca N Zn N Ca Ca N Zn N Ca Ca N Zn N Ca Ca N Zn N Ca Ca N Zn N Ca Ca N Zn N Ca Ca N Zn N Ca Ca N Zn N Ca Ca N Zn N Ca Ca N Zn N Ca Ca N Zn N Ca Ca N Zn N Ca Ca N Zn N Ca Ca N Zn N Ca Ca N Zn N Ca Ca N Zn N Ca Ca N Zn N Ca Ca N Zn N Ca Ca N Zn N Ca Ca N Zn N Ca La Rh Rh La La Rh Rh La La Rh Rh La La Rh Rh La La Rh Rh La La Rh Rh La La Rh Rh La La Rh Rh La", "substrate_atoms": 100, "positions_from_the_learned_potential_A": [[-3.56, 3.56, 6.96], [-1.78, 5.35, 7.2], [-1.78, 5.35, 9.03], [-1.78, 5.34, 10.84], [-3.56, 3.56, 11.05], [-1.78, 5.34, 13.21], [-0.0, 7.13, 13.43], [-3.56, 3.56, 15.25], [-3.56, 3.56, 17.08], [-1.78, 5.34, 17.29], [-3.56, 3.56, 19.48], [-1.78, 5.34, 19.69], [-1.78, 5.34, 21.52], [-1.78, 5.34, 23.34], [-3.56, 3.56, 23.56], [-1.77, 5.35, 25.7], [0.0, 7.13, 25.96], [-3.48, 3.57, 27.78], [-3.48, 3.63, 29.65], [-1.67, 5.43, 29.58], [-3.56, 7.13, 6.96], [-1.78, 8.91, 7.2], [-1.78, 8.91, 9.03], [-1.78, 8.91, 10.84], [-3.56, 7.13, 11.05], [-1.78, 8.91, 13.21], [-3.56, 3.56, 13.43], [-3.56, 7.13, 15.25], [-3.56, 7.13, 17.08], [-1.78, 8.91, 17.29], [-3.56, 7.13, 19.48], [-1.78, 8.91, 19.69], [-1.78, 8.91, 21.52], [-1.78, 8.91, 23.34], [-3.56, 7.13, 23.56], [-1.79, 8.92, 25.7], [-3.56, 3.56, 25.97], [-3.56, 7.13, 27.72], [-3.56, 7.14, 29.55], [-1.86, 9.01, 29.57], [-7.13, 3.56, 6.96], [-5.35, 5.35, 7.2], [-5.34, 5.35, 9.03], [-5.34, 5.34, 10.84], [-3.56, 10.69, 11.05], [-5.34, 5.34, 13.21], [-3.56, 7.13, 13.43], [-7.13, 3.56, 15.25], [-7.13, 3.56, 17.08], [-5.34, 5.34, 17.29], [-7.13, 3.56, 19.48], [-5.34, 5.34, 19.69], [-5.34, 5.34, 21.52], [-5.34, 5.34, 23.34], [-7.13, 3.56, 23.56], [-5.34, 5.34, 25.7], [-3.56, 7.13, 25.92], [3.49, 7.13, 27.78], [3.49, 7.08, 29.65], [-5.26, 5.26, 29.57], [0.0, 3.56, 6.96], [1.78, 5.35, 7.2], [1.78, 5.35, 9.03], [1.78, 5.34, 10.84], [0.0, 3.56, 11.05], [1.78, 5.34, 13.21], [3.56, 7.13, 13.43], [0.0, 3.56, 15.25], [0.0, 3.56, 17.08], [1.78, 5.34, 17.29], [0.0, 3.56, 19.48], [1.78, 5.34, 19.69], [1.78, 5.34, 21.52], [1.78, 5.34, 23.34], [0.0, 3.56, 23.56], [1.77, 5.34, 25.7], [-0.01, 0.01, 25.98], [0.01, 3.48, 27.76], [0.06, 3.48, 29.62], [1.68, 5.28, 29.57], [0.0, 7.13, 6.96], [-1.78, 1.78, 7.2], [-1.78, 1.78, 9.03], [-1.78, 1.78, 10.84], [0.0, 7.13, 11.05], [-1.78, 1.78, 13.21], [-0.0, 3.56, 13.43], [0.0, 7.13, 15.25], [0.0, 7.13, 17.08], [-1.78, 1.78, 17.29], [0.0, 7.13, 19.48], [-1.78, 1.78, 19.69], [-1.78, 1.78, 21.52], [-1.78, 1.78, 23.34], [0.0, 7.13, 23.56], [-1.78, 1.78, 25.7], [-0.01, 3.56, 25.95], [0.0, 7.22, 27.76], [-0.05, 7.24, 29.62], [-1.78, 1.79, 29.79], [-1.78, 1.8, 41.04], [0.89, 2.68, 40.46], [-3.56, 2.68, 38.41], [-0.89, 3.58, 37.86], [-3.59, 2.65, 35.33], [-0.98, 3.55, 34.89], [-1.78, 1.8, 32.91], [0.68, 3.04, 32.12], [0.0, 5.36, 41.04], [2.67, 6.25, 40.46], [-1.78, 6.25, 38.41], [0.89, 7.14, 37.86], [-1.79, 6.21, 35.32], [0.98, 7.17, 34.89], [0.0, 5.36, 33.03], [3.0, 6.47, 32.13], [-5.34, 3.58, 41.04], [-2.67, 4.47, 40.46], [0.0, 0.9, 38.41], [-4.45, 5.36, 37.86], [0.03, 0.95, 35.33], [-4.31, 5.93, 34.2], [-5.34, 3.57, 33.31], [-3.0, 4.24, 32.13], [-3.56, 7.14, 41.04], [-0.89, 8.03, 40.46], [1.78, 4.47, 38.41], [-2.67, 8.92, 37.86], [1.78, 4.51, 35.32], [-2.82, 8.34, 34.19], [-3.57, 7.13, 31.65], [-0.66, 7.67, 32.12]], "relaxed_positions_A": [[-3.56, 3.56, 6.96], [-1.78, 5.35, 7.2], [-1.78, 5.35, 9.03], [-1.78, 5.34, 10.84], [-3.56, 3.56, 11.05], [-1.78, 5.34, 13.21], [0.0, 7.13, 13.43], [-3.56, 3.56, 15.25], [-3.56, 3.56, 17.08], [-1.78, 5.34, 17.29], [-3.56, 3.56, 19.48], [-1.78, 5.34, 19.69], [-1.78, 5.34, 21.52], [-1.78, 5.34, 23.34], [-3.56, 3.56, 23.56], [-1.78, 5.35, 25.73], [0.0, 7.13, 25.95], [-3.49, 3.58, 27.78], [-3.48, 3.63, 29.64], [-1.68, 5.42, 29.62], [-3.56, 7.13, 6.96], [-1.78, 8.91, 7.2], [-1.78, 8.91, 9.03], [-1.78, 8.91, 10.84], [-3.56, 7.13, 11.05], [-1.78, 8.91, 13.21], [-3.56, 3.56, 13.43], [-3.56, 7.13, 15.25], [-3.56, 7.13, 17.08], [-1.78, 8.91, 17.29], [-3.56, 7.13, 19.48], [-1.78, 8.91, 19.69], [-1.78, 8.91, 21.52], [-1.78, 8.91, 23.34], [-3.56, 7.13, 23.56], [-1.79, 8.92, 25.73], [-3.55, 3.56, 25.96], [-3.56, 7.13, 27.71], [-3.56, 7.13, 29.53], [-1.86, 9.01, 29.61], [-7.13, 3.56, 6.96], [-5.35, 5.35, 7.2], [-5.34, 5.35, 9.03], [-5.34, 5.34, 10.84], [-3.56, 10.69, 11.05], [-5.34, 5.34, 13.21], [-3.56, 7.13, 13.43], [-7.13, 3.56, 15.25], [-7.13, 3.56, 17.08], [-5.34, 5.34, 17.29], [-7.13, 3.56, 19.48], [-5.34, 5.34, 19.69], [-5.34, 5.34, 21.52], [-5.34, 5.34, 23.34], [-7.13, 3.56, 23.56], [-5.34, 5.34, 25.73], [-3.56, 7.13, 25.89], [3.49, 7.11, 27.78], [3.48, 7.07, 29.64], [-5.27, 5.26, 29.61], [0.0, 3.56, 6.96], [1.78, 5.35, 7.2], [1.78, 5.35, 9.03], [1.78, 5.34, 10.84], [0.0, 3.56, 11.05], [1.78, 5.34, 13.21], [3.56, 7.13, 13.43], [0.0, 3.56, 15.25], [0.0, 3.56, 17.08], [1.78, 5.34, 17.29], [0.0, 3.56, 19.48], [1.78, 5.34, 19.69], [1.78, 5.34, 21.52], [1.78, 5.34, 23.34], [0.0, 3.56, 23.56], [1.78, 5.34, 25.73], [-0.01, 0.01, 25.96], [0.01, 3.49, 27.76], [0.06, 3.48, 29.62], [1.68, 5.28, 29.62], [0.0, 7.13, 6.96], [-1.78, 1.78, 7.2], [-1.78, 1.78, 9.03], [-1.78, 1.78, 10.84], [0.0, 7.13, 11.05], [-1.78, 1.78, 13.21], [0.0, 3.56, 13.43], [0.0, 7.13, 15.25], [0.0, 7.13, 17.08], [-1.78, 1.78, 17.29], [0.0, 7.13, 19.48], [-1.78, 1.78, 19.69], [-1.78, 1.78, 21.52], [-1.78, 1.78, 23.34], [0.0, 7.13, 23.56], [-1.78, 1.78, 25.72], [-0.0, 3.56, 25.95], [-0.01, 7.21, 27.77], [-0.06, 7.22, 29.62], [-1.78, 1.79, 29.82], [-1.78, 1.79, 41.27], [0.89, 2.68, 40.69], [-3.56, 2.68, 38.63], [-0.89, 3.57, 38.09], [-3.58, 2.65, 35.48], [-1.03, 3.53, 34.97], [-1.78, 1.79, 32.94], [0.64, 3.04, 32.15], [0.0, 5.36, 41.27], [2.67, 6.24, 40.69], [-1.78, 6.25, 38.63], [0.89, 7.14, 38.09], [-1.77, 6.22, 35.44], [1.03, 7.18, 34.97], [0.0, 5.35, 33.1], [3.04, 6.44, 32.17], [-5.34, 3.57, 41.27], [-2.67, 4.46, 40.69], [0.0, 0.9, 38.63], [-4.45, 5.35, 38.09], [0.02, 0.94, 35.48], [-4.31, 5.91, 34.31], [-5.34, 3.57, 33.28], [-3.04, 4.27, 32.17], [-3.56, 7.14, 41.27], [-0.89, 8.03, 40.69], [1.78, 4.46, 38.63], [-2.67, 8.92, 38.09], [1.77, 4.49, 35.44], [-2.82, 8.36, 34.29], [-3.56, 7.13, 31.61], [-0.64, 7.67, 32.15]], "largest_force_eV_per_A": 0.041}, "notes_on_the_results": {"warnings": ["The slab of Ca₂ZnN₂ carries a field, by which its levels are put 0.27 eV lower at the interface than in its middle. The values are less sure for that.", "The joined cell has rearranged, moving an atom of Rh in LaRh by 1.3 Å, and another search could end elsewhere."]}, "run_times": ["structure search with the learned potential PET-MAD and D3 (132 atoms): 266 s on 16 vCPUs (AMD EPYC).", "r²SCAN+rVV10 potentials and edges of a bulk crystal in our DFT code (5 atoms): 7 s on 16 vCPUs (Intel Xeon).", "HSE06 band edges of a bulk crystal in our DFT code (5 atoms): 6 s on 16 vCPUs (AMD EPYC).", "r²SCAN+rVV10 relaxation of a slab in our DFT code (132 atoms): 1,561 s on 16 vCPUs (Intel Xeon).", "r²SCAN+rVV10 single point of a slab in our DFT code, 2 runs (32 to 132 atoms): 161 to 3,124 s each on 16 vCPUs (Intel Xeon).", "r²SCAN+rVV10 relaxation of a slab in our DFT code (100 atoms): 87 s on 16 vCPUs (Intel Xeon).", "r²SCAN+rVV10 single point of a slab in our DFT code (100 atoms): 147 s on 16 vCPUs (Intel Xeon).", "r²SCAN+rVV10 relaxation of a slab in our DFT code (32 atoms): 82 s on 16 vCPUs (Intel Xeon)."]}